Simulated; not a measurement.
{"series": "Ordered monolayers: R = undecyl; bare Cu(100); 4.51 molecules per nm²", "what_changes": "the head", "about": "These values are gathered from the members' own records, and the series may have further members that aren't given here. A pair of members is compared in the methods that have both. The methods disagree on it if two put it in opposite orders, each by more than any stated margin, and it's otherwise too close to tell if one is within that margin. Signs are counted likewise. A percentage is null where the mean size is within the margin. Agreement between methods doesn't show that they're right.", "quantities": [{"quantity": "the energy of the equation, per molecule, in eV", "methods_and_checks": ["Plane-wave PAW DFT in VASP 6.6.1, at 0 K with no vibrations. rev-vdW-DF2 relaxed the structures, and r²SCAN+rVV10, optB88-vdW and BEEF-vdW are single points on those. These calculations missed our marks against measured monolayers, as their changes of work function are off by 69 to 87%, mostly too negative, and their energies are unchecked. A second, harder search of 55 random layers found a packing over 0.1 eV lower for 3 of them, by up to 0.3 eV (16%). It moved their changes of work function, which depend strongly on the packing, by about 0.14 eV (12%) on average, and by up to 1.6 eV."], "members": [{"member": "R–COOH → RCOO* + ½ H₂", "rev-vdW-DF2": -1.78, "r²SCAN+rVV10": -2.04, "optB88-vdW": -2.25, "BEEF-vdW": -1.44}, {"member": "R–PO(OH)₂ → RPO₃H* + ½ H₂", "rev-vdW-DF2": -2.59, "r²SCAN+rVV10": -2.93, "optB88-vdW": -3.11, "BEEF-vdW": -1.96}, {"member": "R–SH → RS* + ½ H₂", "rev-vdW-DF2": -2.27, "r²SCAN+rVV10": -2.55, "optB88-vdW": -2.57, "BEEF-vdW": -1.74}], "agreement": {"margin": 0.1, "all methods": {"on_each_member's_sign": {"agree": 3, "disagree": 0}, "on_each_pair's_order": {"agree": 3, "disagree": 0}}, "r²SCAN+rVV10 against rev-vdW-DF2": {"on_each_member's_sign": {"agree": 3, "disagree": 0}, "on_each_pair's_order": {"agree": 3, "disagree": 0}, "mean_difference": -0.293, "mean_absolute_difference_as_percent_of_the_mean_size": 13.3, "mean_absolute_difference_in_changes_between_members_as_percent_of_their_mean_size": 9.9}, "optB88-vdW against rev-vdW-DF2": {"on_each_member's_sign": {"agree": 3, "disagree": 0}, "on_each_pair's_order": {"agree": 3, "disagree": 0}, "mean_difference": -0.43, "mean_absolute_difference_as_percent_of_the_mean_size": 19.4, "mean_absolute_difference_in_changes_between_members_as_percent_of_their_mean_size": 27.2}, "BEEF-vdW against rev-vdW-DF2": {"on_each_member's_sign": {"agree": 3, "disagree": 0}, "on_each_pair's_order": {"agree": 3, "disagree": 0}, "mean_difference": 0.5, "mean_absolute_difference_as_percent_of_the_mean_size": 22.6, "mean_absolute_difference_in_changes_between_members_as_percent_of_their_mean_size": 35.8}}}, {"quantity": "the change of work function, in eV", "methods_and_checks": ["Plane-wave PAW DFT in VASP 6.6.1, at 0 K with no vibrations. rev-vdW-DF2 relaxed the structures, and r²SCAN+rVV10, optB88-vdW and BEEF-vdW are single points on those. These calculations missed our marks against measured monolayers, as their changes of work function are off by 69 to 87%, mostly too negative, and their energies are unchecked. A second, harder search of 55 random layers found a packing over 0.1 eV lower for 3 of them, by up to 0.3 eV (16%). It moved their changes of work function, which depend strongly on the packing, by about 0.14 eV (12%) on average, and by up to 1.6 eV."], "members": [{"member": "R–COOH → RCOO* + ½ H₂", "rev-vdW-DF2": -0.76, "r²SCAN+rVV10": -0.79, "optB88-vdW": -0.75, "BEEF-vdW": -0.57}, {"member": "R–PO(OH)₂ → RPO₃H* + ½ H₂", "rev-vdW-DF2": -0.86, "r²SCAN+rVV10": -0.87, "optB88-vdW": -0.83, "BEEF-vdW": -0.68}, {"member": "R–SH → RS* + ½ H₂", "rev-vdW-DF2": -1.84, "r²SCAN+rVV10": -1.9, "optB88-vdW": -1.79, "BEEF-vdW": -1.67}], "agreement": {"margin": 0.3, "all methods": {"on_each_member's_sign": {"agree": 3, "disagree": 0}, "on_each_pair's_order": {"agree": 2, "disagree": 0, "too_close_to_tell": 1}}, "r²SCAN+rVV10 against rev-vdW-DF2": {"on_each_member's_sign": {"agree": 3, "disagree": 0}, "on_each_pair's_order": {"agree": 2, "disagree": 0, "too_close_to_tell": 1}, "mean_difference": -0.0333, "mean_absolute_difference_as_percent_of_the_mean_size": 2.9, "mean_absolute_difference_in_changes_between_members_as_percent_of_their_mean_size": 4.6}, "optB88-vdW against rev-vdW-DF2": {"on_each_member's_sign": {"agree": 3, "disagree": 0}, "on_each_pair's_order": {"agree": 2, "disagree": 0, "too_close_to_tell": 1}, "mean_difference": 0.03, "mean_absolute_difference_as_percent_of_the_mean_size": 2.6, "mean_absolute_difference_in_changes_between_members_as_percent_of_their_mean_size": 3.7}, "BEEF-vdW against rev-vdW-DF2": {"on_each_member's_sign": {"agree": 3, "disagree": 0}, "on_each_pair's_order": {"agree": 2, "disagree": 0, "too_close_to_tell": 1}, "mean_difference": 0.18, "mean_absolute_difference_as_percent_of_the_mean_size": 15.6, "mean_absolute_difference_in_changes_between_members_as_percent_of_their_mean_size": 1.9}}}]}